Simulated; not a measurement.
{"material": "amorphous Si₉₃Ta₇ oxide", "family": "silicate, aluminate and oxynitride glasses", "design": {"Al": 0, "Mg": 0, "Sr": 0, "La": 0, "Y": 0, "Sc": 0, "Ta": 7, "Ti": 0, "nitrogen": 0}, "nominal_atomic_percent": {"Si": 30.64, "Ta": 2.31, "O": 67.05}, "method": "One small cell of this glass, which a learned potential quenched from the melt. r²SCAN in the DFT code relaxed the atoms without spin, in a cell whose volume the potential had set, and HSE06 was run on the result. A gap lies between a cell's highest filled and lowest empty levels at Γ, so tail and defect states count. The formation energy is from the elements' crystals and O₂ and N₂ molecules, with no correction. The quench is many orders of magnitude faster than any real melt's, and the glass has no hydrogen or pores, so a deposited film may be denser or lighter. This composition may crystallise or unmix when it is really melted.", "check_against_measurements": "None of these values has been checked against measurements.", "atoms_in_the_cell": {"O": 53, "Si": 24, "Ta": 2}, "shows_crystalline_order": false, "formation_energy_ev_per_atom": -2.896, "r2scan_gap_ev": 4.65, "hse06_gap_ev": 5.842, "relaxation": {"converged": true, "steps": 7, "energy_change_ev": -0.105, "largest_force_left_ev_per_angstrom": 0.046}, "structure_from_the_learned_potential": {"cubic_cell_side_angstrom": 10.649, "positions_angstrom": {"O": [[3.74, 0.448, 10.405], [9.641, 5.237, 8.587], [8.508, 5.005, 6.197], [1.702, 7.614, 4.14], [8.63, 7.135, 4.804], [2.29, 8.007, 6.795], [0.9, 9.585, 8.327], [1.253, 3.547, 8.64], [5.493, 2.822, 2.864], [2.605, 7.243, 1.447], [7.294, 8.708, 6.698], [2.771, 8.108, 9.482], [6.264, 6.661, 2.127], [7.129, 4.183, 8.29], [0.032, 8.953, 5.902], [5.799, 2.327, 9.709], [0.555, 0.761, 6.534], [6.233, 0.278, 7.858], [7.567, 7.183, 0.024], [2.726, 4.968, 6.745], [6.426, 4.794, 0.16], [9.905, 4.799, 4.05], [9.763, 10.038, 2.553], [4.034, 6.513, 3.535], [6.354, 5.126, 4.124], [3.538, 10.147, 7.959], [1.38, 10.149, 0.898], [3.534, 9.101, 3.103], [5.015, 0.398, 3.977], [1.816, 4.379, 4.181], [0.237, 6.379, 5.911], [2.32, 0.299, 4.601], [9.988, 1.11, 0.735], [1.724, 2.065, 0.374], [4.316, 3.976, 5.016], [7.445, 0.925, 2.843], [3.61, 2.425, 8.28], [7.47, 9.35, 9.368], [2.61, 5.568, 9.949], [10.111, 3.475, 10.475], [6.544, 2.435, 4.951], [3.149, 0.909, 2.238], [9.431, 2.973, 7.839], [2.389, 2.526, 5.919], [9.036, 10.367, 7.55], [7.466, 9.381, 1.464], [9.667, 9.07, 0.145], [7.835, 9.504, 4.218], [4.793, 4.662, 8.826], [0.29, 3.325, 2.175], [6.078, 7.642, 4.647], [0.301, 2.236, 4.45], [4.826, 6.939, 10.636]], "Si": [[3.19, 6.975, 10.572], [6.07, 3.904, 9.477], [10.363, 3.789, 8.935], [2.513, 0.698, 0.78], [2.92, 7.598, 3.032], [8.056, 8.731, 0.074], [6.161, 1.501, 3.62], [2.417, 8.968, 8.148], [0.21, 2.479, 0.822], [8.14, 10.105, 2.769], [10.566, 10.062, 7.108], [7.488, 8.243, 5.15], [10.406, 10.211, 1.051], [7.501, 9.873, 7.836], [1.387, 1.414, 5.351], [1.114, 7.742, 5.672], [3.501, 0.0, 3.517], [2.785, 4.001, 5.426], [6.251, 6.373, 0.547], [0.393, 3.693, 3.725], [8.563, 4.372, 7.651], [5.66, 6.505, 3.598], [9.5, 5.847, 5.231], [5.69, 3.685, 4.271]], "Ta": [[4.619, 0.959, 8.776], [2.975, 4.322, 8.498]]}}, "structure_relaxed_by_dft": {"cubic_cell_side_angstrom": 10.649, "positions_angstrom": {"O": [[3.758, 0.453, 10.438], [9.684, 5.224, 8.608], [8.497, 5.037, 6.248], [1.71, 7.619, 4.144], [8.632, 7.12, 4.813], [2.275, 8.007, 6.814], [0.892, 9.617, 8.306], [1.278, 3.528, 8.623], [5.504, 2.772, 2.803], [2.602, 7.245, 1.442], [7.296, 8.7, 6.703], [2.766, 8.173, 9.514], [6.257, 6.726, 2.126], [7.156, 4.218, 8.368], [0.032, 8.956, 5.898], [5.814, 2.313, 9.718], [0.507, 0.785, 6.502], [6.231, 0.296, 7.833], [7.561, 7.194, 10.644], [2.819, 4.97, 6.732], [6.441, 4.804, 0.211], [9.861, 4.749, 4.098], [9.761, 9.978, 2.556], [4.029, 6.517, 3.519], [6.319, 5.096, 4.056], [3.529, 10.165, 7.978], [1.377, 10.152, 0.91], [3.541, 9.097, 3.09], [5.031, 0.383, 3.968], [1.779, 4.415, 4.211], [0.241, 6.375, 5.906], [2.35, 0.288, 4.639], [10.008, 1.127, 0.825], [1.735, 2.068, 0.39], [4.279, 3.906, 4.915], [7.473, 0.899, 2.851], [3.63, 2.402, 8.264], [7.428, 9.365, 9.366], [2.592, 5.632, 9.849], [10.112, 3.443, 10.452], [6.529, 2.436, 4.909], [3.131, 0.915, 2.266], [9.427, 2.986, 7.841], [2.344, 2.545, 5.94], [9.026, 10.364, 7.559], [7.461, 9.369, 1.461], [9.646, 9.127, 0.107], [7.815, 9.473, 4.221], [4.783, 4.592, 8.914], [0.323, 3.416, 2.147], [6.07, 7.612, 4.671], [0.347, 2.207, 4.359], [4.818, 6.924, 10.63]], "Si": [[3.187, 6.998, 10.556], [6.101, 3.897, 9.542], [10.391, 3.772, 8.922], [2.513, 0.7, 0.8], [2.917, 7.604, 3.028], [8.046, 8.743, 0.065], [6.173, 1.478, 3.592], [2.406, 8.992, 8.151], [0.223, 2.499, 0.835], [8.144, 10.068, 2.771], [10.548, 10.073, 7.091], [7.483, 8.216, 5.164], [10.403, 10.215, 1.066], [7.482, 9.884, 7.831], [1.381, 1.409, 5.332], [1.113, 7.744, 5.676], [3.512, 10.645, 3.534], [2.782, 3.997, 5.407], [6.255, 6.391, 0.55], [0.388, 3.703, 3.716], [8.576, 4.392, 7.696], [5.651, 6.501, 3.591], [9.495, 5.833, 5.255], [5.671, 3.649, 4.194]], "Ta": [[4.632, 0.957, 8.809], [2.991, 4.314, 8.485]]}}, "run_times": ["a learned potential's quench at 7 K/ps in LAMMPS, 4 melts to a run, 4 runs (400 to 401 atoms): 4,148 to 4,281 s each on 4 vCPUs (AMD EPYC).", "a learned potential's quench of 6 small cells in LAMMPS (79 atoms): 179 s on 4 vCPUs (AMD EPYC).", "r²SCAN relaxation, 6 runs (79 to 82 atoms): 23 to 36 s each on 16 vCPUs (AMD EPYC, Intel Xeon).", "r²SCAN single point, 6 runs (79 to 82 atoms): 5 to 17 s each on 16 vCPUs (AMD EPYC, Intel Xeon).", "HSE06 single point, 6 runs (79 to 82 atoms): 15 to 27 s each on 16 vCPUs (AMD EPYC, Intel Xeon)."]}